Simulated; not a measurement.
{"subject": "Diffusion of C along the coincidence interface of Cu(111) with two sheets of 2H-MoS2", "series": ["Solutes and the host's own atoms diffusing along the coincidence interface of Cu(111) with two sheets of 2H-MoS2, in which the moving element changes", "Diffusion of C along interfaces of Cu (fcc), in which the liner or cap changes"], "method": "Plane-wave PAW r²SCAN+rVV10, at a cutoff of 450 eV, with no spin–orbit coupling, zero-point energy, tunnelling or entropy. The periodic cell has 186 sites and one defect, 11.0 Å from its images. Its size is fixed, as are the atoms at its second interface, 12.5 Å away through the Cu and 11.8 Å on the other side. The sheets were kept from sliding as a whole. The perfect crystal's cell has 108 sites, and meshes that are about as dense. A learned potential proposed the defect's forms and the hops between them, some of several atoms at once, from 4.5 Å into the Cu, where heights are negative, to 1.0 Å beyond the interface. The guest wasn't tried on the sites of the MoS2 or inside that, where it may lie lower. An optimiser of ours then relaxed on r²SCAN+rVV10's forces the forms that might be lowest, and the forms and saddles of the lowest routes, aiming at 0.03 eV/Å, on 4 k-points and with a Gaussian smearing of 0.25 eV. Those runs had no spin. Hops in which atoms pass from site to site in a ring round the cell were left out. Each relaxed hop was traced from end to end, in steps that move no atom by more than about 1 Å, so a short one may have no points but its ends and its top. No frequencies were calculated. Each energy is a single point on 24 k-points, with a search for lower electronic states, extrapolated from a smearing of 0.15 eV. There the program solves a few k-points and interpolates to the rest, and the search's trials take a coarser mesh. The other methods are such single points on r²SCAN+rVV10's deciding structures, on 24 k-points, scaled to their own volume of Cu: rev-vdW-DF2 (390 eV, lengths × 1.0138) and RPBE+D4 (390 eV, lengths × 0.998). Lengths, charges and moments are r²SCAN+rVV10's. A route is a chain of hops that carries C on without end, at least partly along the named direction, and its migration barrier is its highest point over that defect's lowest form. Each activation energy counts from the lowest state in its own cell, so where the interface binds the mover it can have a higher one than the crystal and still carry more. An activation energy adds the cost of forming that defect from the lowest state of C in the same cell, with the host's atoms taken from or given to the perfect crystal. C was made to travel only as an interstitial.", "known_errors": "In random cases without a gap, a second search, twice as hard and on another potential, changed the easiest direction's value by 0.03 eV on average (2% of the mean value), and by over 0.1 eV in 4 of 32, and the other direction's by 0.02 eV on average (1% of the mean value), and by over 0.1 eV in 3 of 32. In tests, mostly of metals' grain boundaries, a new search in a cell of about twice the area changed the easiest direction's value by 0.15 eV on average (8% of the mean value), and by over 0.1 eV in 7 of 12, and the other direction's by 0.13 eV on average (6% of the mean value), and by over 0.1 eV in 3 of 11. One ordered boundary or interface at 0 K isn't a real one, which is more disordered and has many routes.", "lab_check": "This sort missed its lab check, of activation energies along wires' interfaces. Differences between liners or caps were off by 0.39 eV, or 128% of their measured size. Real liners and caps are often amorphous, and ours are crystals.", "clean_interface": {"method": "r²SCAN+rVV10", "surface_cells_of_wire_and_partner": [19, 12], "angle_between_their_shortest_lattice_vectors_deg": 6.6, "wire_strain_percent": 0, "partner_principal_strains_percent": [-0.2, -0.2], "wire_thickness_A": 12.5, "partner_thickness_A": 11.7, "wire_atoms_in_a_full_layer": 19, "wire_atoms_added_at_the_interface": 0, "wires_outer_layers": [{"atoms": 19, "spacing_from_the_partners_first_layer_A": 2.32}], "pairs_across_the_interface": {"Cu-Mo": {"shortest_A": 3.98}, "Cu-S": {"shortest_A": 2.3, "within_2.84_A": {"pairs_per_nm2": 17.3, "mean_A": 2.55}}}, "work_of_separation_J_m2": 1.04, "work_of_parting_one_layer_within_the_wire_J_m2": 3.53, "found_by": "learned potentials' searches over translations and the number of the wire's atoms, with the lowest forms relaxed in r²SCAN+rVV10. The orientation and termination were chosen, and the interface was kept sharp."}, "in_the_perfect_crystal": [{"defect": "C on a site", "searched": {"PET-MAD": {"starts": 5, "forms": 1}, "r²SCAN+rVV10": {"forms": 1}}, "forms": [{"form": "A", "C": {"neighbours_A": {"Cu": [1.89, 1.89, 1.89, 1.89, 2.08]}, "next_atom_beyond_those_A": 2.9, "Voronoi_volume_A3": 9.7, "from_the_nearest_Cu_site_A": 1.48, "Bader_charge_e": -0.88}, "over_the_lowest_form_eV": {"r²SCAN+rVV10": 0.0}}], "lowest_form_over_the_lowest_state_of_C_here_eV": {"r²SCAN+rVV10": 1.06, "rev-vdW-DF2": 1.0, "RPBE+D4": 1.38}}, {"defect": "C as an interstitial", "searched": {"PET-MAD": {"starts": 19, "forms": 1, "paths": 3}, "r²SCAN+rVV10": {"forms": 1, "paths": 1}}, "forms": [{"form": "A", "C": {"neighbours_A": {"Cu": [1.9, 1.9, 1.9, 1.9, 1.9, 1.9]}, "next_atom_beyond_those_A": 3.12, "Voronoi_volume_A3": 6.9, "Bader_charge_e": -1.0}, "over_the_lowest_form_eV": {"r²SCAN+rVV10": 0.0}}], "lowest_form_over_the_lowest_state_of_C_here_eV": {"r²SCAN+rVV10": 0.0, "rev-vdW-DF2": 0.0, "RPBE+D4": 0.0}, "main_hops": [{"hop": 1, "between_forms": ["A", "A"], "atoms_that_move_A": [["C", 2.52]], "C_at_the_top": {"neighbours_A": {"Cu": [1.77, 1.77, 2.07, 2.07, 2.07, 2.08]}, "next_atom_beyond_those_A": 2.86, "Voronoi_volume_A3": 7.6, "Bader_charge_e": -0.94}, "top_over_its_two_ends_eV": {"r²SCAN+rVV10": [1.18, 1.18]}, "top_over_the_lowest_form_eV": {"r²SCAN+rVV10": 1.18}}], "lowest_route_in_any_direction": {"hops_in_a_repeat": 1, "repeat_A": 2.52, "highest_hop": 1, "migration_barrier_eV": {"r²SCAN+rVV10": 1.18, "rev-vdW-DF2": 1.08, "RPBE+D4": 1.23}}}], "at_the_interface": [{"defect": "C on a site", "searched": {"PET-MAD": {"starts": 30, "forms": 14}, "r²SCAN+rVV10": {"forms": 4}}, "forms": [{"form": "A", "C": {"height_A": -1.81, "neighbours_A": {"Cu": [1.97, 2.0, 2.06, 2.1, 2.18, 2.2, 2.41]}, "next_atom_beyond_those_A": 2.83, "Voronoi_volume_A3": 10.1, "from_the_nearest_Cu_site_A": 0.8, "Bader_charge_e": -0.95}, "over_the_lowest_form_eV": {"r²SCAN+rVV10": 0.0}}, {"form": "B", "C": {"height_A": -1.86, "neighbours_A": {"Cu": [1.95, 1.99, 2.04, 2.09, 2.19, 2.24]}, "next_atom_beyond_those_A": 2.71, "Voronoi_volume_A3": 10.4, "from_the_nearest_Cu_site_A": 0.83, "Bader_charge_e": -0.93}, "over_the_lowest_form_eV": {"r²SCAN+rVV10": 0.07}}], "lowest_form_over_the_lowest_state_of_C_here_eV": {"r²SCAN+rVV10": 0.43, "rev-vdW-DF2": 0.59, "RPBE+D4": 0.55}}, {"defect": "C as an interstitial", "searched": {"PET-MAD": {"starts": 119, "forms": 22, "paths": 210}, "r²SCAN+rVV10": {"forms": 7, "paths": 5, "further_tops_looked_at": 7}}, "forms": [{"form": "A", "C": {"height_A": -1.95, "neighbours_A": {"Cu": [1.9, 1.9, 1.9, 1.94, 1.94, 1.94]}, "next_atom_beyond_those_A": 3.1, "Voronoi_volume_A3": 7.1, "Bader_charge_e": -1.05}, "over_the_lowest_form_eV": {"r²SCAN+rVV10": 0.0}}, {"form": "B", "C": {"height_A": -2.0, "neighbours_A": {"Cu": [1.89, 1.89, 1.91, 1.92, 1.94, 1.95]}, "next_atom_beyond_those_A": 3.0, "Voronoi_volume_A3": 7.1, "Bader_charge_e": -1.02}, "over_the_lowest_form_eV": {"r²SCAN+rVV10": 0.37}}, {"form": "C", "C": {"height_A": -2.04, "neighbours_A": {"Cu": [1.89, 1.89, 1.9, 1.91, 1.93, 1.96]}, "next_atom_beyond_those_A": 2.99, "Voronoi_volume_A3": 7.0, "Bader_charge_e": -1.02}, "over_the_lowest_form_eV": {"r²SCAN+rVV10": 0.38}}, {"form": "D", "C": {"height_A": -2.08, "neighbours_A": {"Cu": [1.88, 1.88, 1.9, 1.92, 1.93, 1.94]}, "next_atom_beyond_those_A": 3.0, "Voronoi_volume_A3": 7.0, "Bader_charge_e": -1.02}, "over_the_lowest_form_eV": {"r²SCAN+rVV10": 0.4}}, {"form": "E", "C": {"height_A": -2.04, "neighbours_A": {"Cu": [1.88, 1.88, 1.9, 1.91, 1.93, 1.96]}, "next_atom_beyond_those_A": 3.0, "Voronoi_volume_A3": 7.0, "Bader_charge_e": -1.01}, "over_the_lowest_form_eV": {"r²SCAN+rVV10": 0.5}}], "lowest_form_over_the_lowest_state_of_C_here_eV": {"r²SCAN+rVV10": 0.0, "rev-vdW-DF2": 0.0, "RPBE+D4": 0.0}, "main_hops": [{"hop": 1, "between_forms": ["C", "D"], "atoms_that_move_A": [["C", 2.52]], "C_at_the_top": {"height_A": -1.98, "neighbours_A": {"Cu": [1.84, 1.87, 2.02, 2.04, 2.09, 2.11]}, "next_atom_beyond_those_A": 2.61, "Voronoi_volume_A3": 7.9, "Bader_charge_e": -0.98}, "top_over_its_two_ends_eV": {"r²SCAN+rVV10": [0.47, 0.45]}, "top_over_the_lowest_form_eV": {"r²SCAN+rVV10": 0.86}}, {"hop": 2, "between_forms": ["B", "C"], "atoms_that_move_A": [["C", 2.14]], "C_at_the_top": {"height_A": -1.98, "neighbours_A": {"Cu": [1.83, 1.84, 2.01, 2.07, 2.07, 2.14]}, "next_atom_beyond_those_A": 2.66, "Voronoi_volume_A3": 7.9, "Bader_charge_e": -0.99}, "top_over_its_two_ends_eV": {"r²SCAN+rVV10": [0.53, 0.52]}, "top_over_the_lowest_form_eV": {"r²SCAN+rVV10": 0.9}}, {"hop": 3, "between_forms": ["B", "E"], "atoms_that_move_A": [["C", 2.48]], "C_at_the_top": {"height_A": -1.94, "neighbours_A": {"Cu": [1.81, 1.86, 2.0, 2.06, 2.08, 2.17]}, "next_atom_beyond_those_A": 2.57, "Voronoi_volume_A3": 7.8, "Bader_charge_e": -0.99}, "top_over_its_two_ends_eV": {"r²SCAN+rVV10": [0.56, 0.43]}, "top_over_the_lowest_form_eV": {"r²SCAN+rVV10": 0.93}}, {"hop": 4, "between_forms": ["B", "E"], "atoms_that_move_A": [["C", 2.57]], "C_at_the_top": {"height_A": -1.93, "neighbours_A": {"Cu": [1.8, 1.84, 2.01, 2.04, 2.14, 2.15]}, "next_atom_beyond_those_A": 2.75, "Voronoi_volume_A3": 7.9, "Bader_charge_e": -0.99}, "top_over_its_two_ends_eV": {"r²SCAN+rVV10": [0.6, 0.46]}, "top_over_the_lowest_form_eV": {"r²SCAN+rVV10": 0.97}}], "lowest_route_along_[-101]": {"hops_in_a_repeat": 7, "repeat_A": {"[-101]": 8.81, "[1-21]": 6.54}, "highest_hop": 4, "migration_barrier_eV": {"r²SCAN+rVV10": 0.97, "rev-vdW-DF2": 0.86, "RPBE+D4": 0.94}}, "lowest_route_along_[1-21]": {"hops_in_a_repeat": 7, "repeat_A": {"[-101]": 8.81, "[1-21]": 6.54}, "highest_hop": 4, "migration_barrier_eV": {"r²SCAN+rVV10": 0.97, "rev-vdW-DF2": 0.86, "RPBE+D4": 0.94}}}], "result": {"in the perfect crystal": {"carried_in_r²SCAN+rVV10_by": "C as an interstitial", "activation_energy_eV": {"r²SCAN+rVV10": 1.18, "rev-vdW-DF2": 1.08, "RPBE+D4": 1.23}}, "along [-101]": {"carried_in_r²SCAN+rVV10_by": "C as an interstitial", "activation_energy_eV": {"r²SCAN+rVV10": 0.97, "rev-vdW-DF2": 0.86, "RPBE+D4": 0.94}}, "along [1-21]": {"carried_in_r²SCAN+rVV10_by": "C as an interstitial", "activation_energy_eV": {"r²SCAN+rVV10": 0.97, "rev-vdW-DF2": 0.86, "RPBE+D4": 0.94}}, "segregation_energy_eV_negative_if_bound": {"r²SCAN+rVV10": -0.23, "rev-vdW-DF2": -0.21, "RPBE+D4": -0.21}, "easiest_top_over_the_lowest_state_in_the_perfect_crystal_eV": {"r²SCAN+rVV10": 0.74, "rev-vdW-DF2": 0.65, "RPBE+D4": 0.73}, "easiest_direction_less_the_perfect_crystal_eV": {"r²SCAN+rVV10": -0.22, "rev-vdW-DF2": -0.22, "RPBE+D4": -0.29}, "agreement": "The methods agree on the sign. In r²SCAN+rVV10, rev-vdW-DF2 and RPBE+D4 the activation energy is lower along the interface. They span 0.07 eV, or 24% of the largest.", "with_the_segregation_energy_counted": {"about": "That difference plus the segregation energy is the change in the activation energy of the flux of C, while it's dilute and in equilibrium with the perfect crystal. A strongly bound one soon fills its sites, and then gains less.", "easiest_direction_less_the_perfect_crystal_eV": {"r²SCAN+rVV10": -0.45, "rev-vdW-DF2": -0.43, "RPBE+D4": -0.5}, "agreement": "The methods agree on the sign. In r²SCAN+rVV10, rev-vdW-DF2 and RPBE+D4 that flux has a lower activation energy along the interface. They span 0.07 eV, or 14% of the largest."}, "log10_rates": {"about": "The common logarithm of (kT/h) exp(−E/kT), per second, with that activation energy as E. The prefactor is assumed, and entropies and correlation are left out, so it may be off by a few powers of ten.", "at_100_C": {"easiest direction": {"r²SCAN+rVV10": -0.2, "rev-vdW-DF2": 1.3, "RPBE+D4": 0.2, "spread": 1.5}, "perfect crystal": {"r²SCAN+rVV10": -3.0, "rev-vdW-DF2": -1.7, "RPBE+D4": -3.7, "spread": 2.0}}, "at_400_C": {"easiest direction": {"r²SCAN+rVV10": 5.9, "rev-vdW-DF2": 6.7, "RPBE+D4": 6.1, "spread": 0.8}, "perfect crystal": {"r²SCAN+rVV10": 4.3, "rev-vdW-DF2": 5.1, "RPBE+D4": 3.9, "spread": 1.2}}}}, "structures": {"of": "C as an interstitial, at the interface, relaxed in r²SCAN+rVV10", "cell_A": [[-10.0695, 4.3602, 0.0], [1.2587, -10.9005, 0.0], [0.0, 0.0, 24.2559]], "interface_at_z_A": 12.13, "symbols": "Cu Cu Cu Cu Cu Cu Cu Cu Cu Cu Cu Cu Cu Cu Cu Cu Cu Cu Cu S S S S S S S S S S S S Cu Cu Cu Cu Cu Cu Cu Cu Cu Cu Cu Cu Cu Cu Cu Cu Cu Cu Cu Cu Cu Cu Cu Cu Cu Cu Cu Cu Cu Cu Cu Cu Cu Cu Cu Cu Cu Cu Cu Cu Cu Cu Cu Cu Cu Cu Cu Cu Cu Cu Cu Cu Cu Cu Cu Cu Cu Cu Cu Cu Cu Cu Cu Cu Cu Cu Cu Cu Cu Cu Cu Cu Cu Cu Cu Cu Cu Cu Cu Cu Cu Cu Cu Cu Cu Cu Cu Cu Cu Cu Cu Cu Cu Cu Cu S S S S S S S S S S S S Mo Mo Mo Mo Mo Mo Mo Mo Mo Mo Mo Mo S S S S S S S S S S S S S S S S S S S S S S S S Mo Mo Mo Mo Mo Mo Mo Mo Mo Mo Mo Mo C", "lowest_form_A": [[6.22, -1.84, 0.75], [4.94, 0.29, 0.67], [3.61, 2.48, 0.67], [9.93, -3.97, 0.81], [8.74, -1.82, 0.81], [7.51, 0.34, 0.67], [6.18, 2.54, 0.63], [4.85, 4.73, 0.67], [3.63, 6.9, 0.78], [2.38, 0.31, 0.76], [1.13, 2.5, 0.81], [-0.06, 4.72, 0.76], [8.74, 2.59, 0.67], [7.41, 4.79, 0.67], [6.15, 6.94, 0.76], [2.37, 4.69, 0.75], [1.16, 6.92, 0.78], [-0.12, 9.12, 0.75], [2.41, 9.05, 0.78], [8.03, 0.02, 22.65], [7.43, 5.4, 22.65], [6.18, 2.54, 22.6], [4.92, -0.33, 22.66], [6.81, -2.91, 22.71], [4.33, 5.06, 22.66], [3.08, 2.19, 22.65], [2.4, 7.62, 22.72], [1.15, 4.72, 22.71], [-0.12, 1.81, 22.71], [1.77, -0.74, 22.71], [-0.78, 7.24, 22.66], [7.45, -2.55, 2.81], [6.21, -0.36, 2.73], [4.93, 1.8, 2.69], [1.13, -0.36, 2.81], [-0.12, 1.81, 2.86], [8.71, -0.36, 2.78], [7.44, 1.82, 2.69], [6.17, 3.99, 2.69], [4.91, 6.15, 2.76], [3.68, -0.37, 2.76], [2.41, 1.79, 2.78], [1.14, 3.98, 2.81], [-0.12, 6.18, 2.76], [8.67, 4.01, 2.73], [7.42, 6.17, 2.78], [3.66, 3.96, 2.73], [2.4, 6.15, 2.78], [1.13, 8.36, 2.78], [3.68, 8.35, 2.78], [4.94, -1.09, 4.8], [3.68, 1.08, 4.81], [2.41, 3.25, 4.82], [8.69, -3.29, 4.86], [7.44, -1.09, 4.82], [6.18, 1.09, 4.79], [4.93, 3.25, 4.79], [3.66, 5.42, 4.8], [2.4, 7.62, 4.8], [1.16, 1.08, 4.86], [-0.12, 3.27, 4.86], [8.68, 1.09, 4.81], [7.42, 3.26, 4.79], [6.17, 5.42, 4.81], [4.92, 7.61, 4.82], [1.13, 5.44, 4.82], [-0.13, 7.63, 4.8], [8.68, 5.44, 4.82], [1.15, 9.81, 4.82], [6.18, -1.82, 6.86], [4.93, 0.35, 6.88], [3.66, 2.53, 6.88], [9.96, -4.01, 6.88], [8.69, -1.83, 6.89], [7.44, 0.36, 6.88], [6.18, 2.53, 6.87], [4.91, 4.7, 6.87], [3.66, 6.89, 6.84], [2.42, 0.36, 6.88], [1.14, 2.53, 6.89], [-0.13, 4.72, 6.88], [8.69, 2.54, 6.87], [7.43, 4.71, 6.88], [6.17, 6.87, 6.88], [2.4, 4.7, 6.86], [1.14, 6.89, 6.84], [-0.12, 9.07, 6.86], [2.4, 9.07, 6.84], [7.43, -2.56, 8.91], [6.19, -0.41, 8.97], [4.88, 1.76, 8.96], [1.15, -0.38, 8.9], [-0.12, 1.8, 8.91], [8.7, -0.37, 8.94], [7.48, 1.79, 8.96], [6.16, 4.03, 8.96], [4.89, 6.15, 8.92], [3.68, -0.4, 8.92], [2.41, 1.79, 8.94], [1.14, 3.99, 8.9], [-0.11, 6.19, 8.91], [8.71, 4.01, 8.97], [7.42, 6.16, 8.94], [3.63, 3.98, 8.97], [2.4, 6.16, 8.86], [1.14, 8.34, 8.86], [3.66, 8.34, 8.86], [8.7, -3.28, 10.92], [7.5, -1.18, 11.0], [6.23, 0.9, 11.16], [1.16, 9.78, 10.9], [1.14, 1.07, 10.92], [-0.12, 3.25, 10.92], [8.78, 1.09, 11.04], [7.56, 3.38, 11.16], [6.12, 5.51, 11.04], [4.94, -1.2, 10.99], [3.62, 0.99, 11.04], [2.31, 3.24, 11.0], [1.14, 5.46, 10.9], [-0.04, 7.68, 10.99], [8.72, 5.52, 11.0], [4.74, 3.3, 11.16], [3.56, 5.46, 10.99], [2.4, 7.61, 10.84], [4.89, 7.6, 10.9], [8.26, -1.8, 13.29], [7.64, 3.61, 13.4], [6.38, 0.74, 13.4], [5.13, -2.15, 13.3], [5.78, 6.13, 13.33], [4.52, 3.27, 13.4], [3.27, 0.4, 13.33], [2.64, 5.8, 13.3], [1.38, 2.91, 13.29], [0.09, -0.03, 13.29], [0.7, 8.34, 13.3], [-0.58, 5.45, 13.33], [8.06, -0.01, 14.93], [7.45, 5.44, 14.93], [6.18, 2.54, 14.99], [4.92, -0.36, 14.93], [6.81, -2.92, 14.88], [4.3, 5.08, 14.93], [3.03, 2.19, 14.93], [2.4, 7.63, 14.87], [1.14, 4.72, 14.88], [-0.11, 1.81, 14.87], [1.78, -0.73, 14.88], [-0.74, 7.26, 14.93], [8.28, -1.85, 16.44], [7.67, 3.64, 16.51], [6.39, 0.7, 16.51], [5.13, -2.21, 16.44], [5.77, 6.19, 16.47], [4.48, 3.28, 16.51], [3.22, 0.36, 16.47], [2.6, 5.82, 16.44], [1.33, 2.91, 16.44], [0.12, 0.02, 16.44], [0.74, 8.36, 16.44], [-0.52, 5.43, 16.47], [8.08, -0.03, 19.52], [7.45, 5.46, 19.52], [6.18, 2.54, 19.48], [4.9, -0.39, 19.52], [6.8, -2.9, 19.55], [4.29, 5.11, 19.52], [3.01, 2.17, 19.52], [2.4, 7.62, 19.56], [1.16, 4.71, 19.55], [-0.12, 1.81, 19.57], [1.76, -0.74, 19.55], [-0.72, 7.25, 19.52], [8.27, -1.82, 21.12], [7.65, 3.62, 21.04], [6.38, 0.72, 21.04], [5.12, -2.18, 21.11], [5.76, 6.17, 21.09], [4.51, 3.27, 21.04], [3.24, 0.36, 21.09], [2.62, 5.81, 21.11], [1.36, 2.9, 21.12], [0.1, -0.01, 21.12], [0.72, 8.34, 21.11], [-0.54, 5.44, 21.09], [6.18, 2.53, 10.18]], "top_of_the_easiest_route_A": [[6.22, -1.84, 0.75], [4.94, 0.29, 0.67], [3.61, 2.48, 0.67], [9.93, -3.97, 0.81], [8.74, -1.82, 0.81], [7.51, 0.34, 0.67], [6.18, 2.54, 0.63], [4.85, 4.73, 0.67], [3.63, 6.9, 0.78], [2.38, 0.31, 0.76], [1.13, 2.5, 0.81], [-0.06, 4.72, 0.76], [8.74, 2.59, 0.67], [7.41, 4.79, 0.67], [6.15, 6.94, 0.76], [2.37, 4.69, 0.75], [1.16, 6.92, 0.78], [-0.12, 9.12, 0.75], [2.41, 9.05, 0.78], [8.03, 0.02, 22.65], [7.43, 5.4, 22.65], [6.18, 2.54, 22.6], [4.92, -0.33, 22.66], [6.81, -2.91, 22.71], [4.33, 5.06, 22.66], [3.08, 2.19, 22.65], [2.4, 7.62, 22.72], [1.15, 4.72, 22.71], [-0.12, 1.81, 22.71], [1.77, -0.74, 22.71], [-0.78, 7.24, 22.66], [7.46, -2.55, 2.82], [6.21, -0.37, 2.74], [4.94, 1.79, 2.68], [1.14, -0.38, 2.8], [-0.11, 1.8, 2.85], [8.71, -0.37, 2.78], [7.45, 1.81, 2.7], [6.18, 3.98, 2.68], [4.92, 6.15, 2.76], [3.69, -0.39, 2.76], [2.42, 1.78, 2.77], [1.14, 3.97, 2.8], [-0.12, 6.17, 2.77], [8.68, 3.99, 2.73], [7.43, 6.16, 2.78], [3.67, 3.95, 2.72], [2.4, 6.14, 2.78], [1.14, 8.34, 2.78], [3.68, 8.34, 2.79], [4.94, -1.11, 4.82], [3.7, 1.06, 4.78], [2.43, 3.23, 4.79], [8.71, -3.31, 4.86], [7.45, -1.11, 4.85], [6.2, 1.07, 4.81], [4.97, 3.24, 4.75], [3.68, 5.39, 4.81], [2.42, 7.59, 4.81], [1.16, 1.05, 4.83], [-0.12, 3.25, 4.84], [8.69, 1.06, 4.81], [7.44, 3.24, 4.78], [6.19, 5.41, 4.8], [4.93, 7.59, 4.82], [1.15, 5.41, 4.82], [-0.12, 7.6, 4.81], [8.71, 5.41, 4.82], [1.16, 9.76, 4.8], [6.19, -1.85, 6.88], [4.94, 0.33, 6.9], [3.76, 2.53, 6.77], [9.98, -4.04, 6.9], [8.72, -1.87, 6.93], [7.44, 0.32, 6.92], [6.22, 2.5, 6.91], [4.96, 4.68, 6.87], [3.68, 6.84, 6.85], [2.44, 0.28, 6.81], [1.15, 2.51, 6.82], [-0.12, 4.68, 6.87], [8.7, 2.49, 6.86], [7.45, 4.67, 6.86], [6.18, 6.86, 6.87], [2.43, 4.66, 6.85], [1.15, 6.85, 6.84], [-0.1, 9.05, 6.88], [2.42, 9.03, 6.85], [7.43, -2.6, 8.9], [6.19, -0.44, 8.99], [4.98, 1.75, 9.01], [1.19, -0.39, 9.0], [-0.03, 1.73, 9.02], [8.71, -0.44, 8.98], [7.46, 1.74, 9.02], [6.2, 3.93, 9.01], [4.91, 6.1, 8.93], [3.7, -0.47, 8.92], [2.57, 1.81, 8.64], [1.14, 3.94, 8.87], [-0.13, 6.1, 8.9], [8.7, 3.91, 8.88], [7.42, 6.1, 8.89], [3.71, 3.95, 8.93], [2.4, 6.1, 8.87], [1.14, 8.29, 8.88], [3.66, 8.28, 8.89], [8.52, -3.41, 10.89], [7.44, -1.22, 11.01], [6.15, 0.94, 11.1], [1.09, 9.62, 10.99], [0.72, 0.67, 11.54], [-0.15, 3.14, 11.01], [8.72, 0.99, 11.05], [7.38, 3.14, 11.08], [6.04, 5.36, 11.04], [4.89, -1.25, 11.01], [3.56, 0.91, 10.98], [2.32, 3.11, 10.87], [1.1, 5.34, 10.89], [-0.14, 7.53, 10.92], [8.52, 5.22, 10.86], [4.82, 3.15, 11.08], [3.53, 5.34, 10.98], [2.34, 7.51, 10.86], [4.82, 7.52, 10.92], [8.26, -1.81, 13.35], [7.63, 3.6, 13.38], [6.37, 0.74, 13.39], [5.14, -2.16, 13.32], [5.78, 6.13, 13.34], [4.52, 3.24, 13.38], [3.27, 0.38, 13.39], [2.64, 5.79, 13.32], [1.35, 2.92, 13.37], [0.1, 0.0, 13.47], [0.72, 8.37, 13.33], [-0.57, 5.44, 13.34], [8.06, -0.01, 14.95], [7.43, 5.42, 14.96], [6.18, 2.53, 14.98], [4.92, -0.36, 14.96], [6.81, -2.92, 14.92], [4.3, 5.08, 14.93], [3.03, 2.18, 14.96], [2.41, 7.62, 14.9], [1.15, 4.72, 14.92], [-0.12, 1.85, 14.98], [1.81, -0.74, 14.97], [-0.74, 7.26, 14.93], [8.25, -1.83, 16.51], [7.67, 3.62, 16.52], [6.39, 0.71, 16.53], [5.13, -2.21, 16.47], [5.75, 6.17, 16.49], [4.5, 3.28, 16.52], [3.26, 0.37, 16.53], [2.62, 5.82, 16.47], [1.36, 2.93, 16.51], [0.1, -0.0, 16.51], [0.75, 8.33, 16.49], [-0.53, 5.44, 16.49], [8.08, -0.03, 19.53], [7.45, 5.46, 19.53], [6.18, 2.53, 19.48], [4.9, -0.39, 19.52], [6.8, -2.9, 19.55], [4.29, 5.1, 19.52], [3.01, 2.17, 19.53], [2.4, 7.62, 19.56], [1.16, 4.71, 19.55], [-0.11, 1.81, 19.57], [1.76, -0.75, 19.56], [-0.72, 7.25, 19.52], [8.27, -1.82, 21.12], [7.65, 3.62, 21.04], [6.38, 0.72, 21.04], [5.13, -2.18, 21.11], [5.76, 6.17, 21.09], [4.51, 3.27, 21.04], [3.24, 0.36, 21.09], [2.62, 5.81, 21.11], [1.36, 2.9, 21.12], [0.1, -0.01, 21.12], [0.72, 8.34, 21.11], [-0.53, 5.44, 21.09], [1.73, 1.31, 10.19]]}, "run_times": ["r²SCAN+rVV10 stresses of the perfect crystal, for its lattice, in the DFT code (1 atoms): 5 s on 16 vCPUs (AMD EPYC).", "search for forms and paths on the learned potential PET-MAD, 12 runs (108 to 187 atoms): 2 to 509 s each on 8 vCPUs (AMD EPYC, Intel Xeon).", "search for forms and paths on the learned potential PET-MAD (187 atoms): 2,146 s on 16 vCPUs (AMD EPYC).", "force constants on the learned potential PET-MAD, from which DFT's optimiser starts, 7 runs (186 to 187 atoms): 52 to 229 s each on 8 vCPUs (Intel Xeon).", "r²SCAN+rVV10 relaxations of forms, paths and saddles in the DFT code, 10 runs (186 to 187 atoms): 13 to 154 s each on one H100.", "r²SCAN+rVV10 single point, with a search for lower electronic states, in the DFT code, 14 runs (108 to 187 atoms): 40 to 63 s each on one H100.", "rev-vdW-DF2 stresses of the perfect crystal, for its lattice, in the DFT code (1 atoms): 6 s on 16 vCPUs (AMD EPYC).", "rev-vdW-DF2 single point, with a search for lower electronic states, in the DFT code, 5 runs (186 to 187 atoms): 31 to 41 s each on one H100.", "RPBE+D4 stresses of the perfect crystal, for its lattice, in the DFT code (1 atoms): 6 s on 16 vCPUs (AMD EPYC).", "RPBE+D4 single point, with a search for lower electronic states, in the DFT code, 5 runs (186 to 187 atoms): 30 to 39 s each on one H100.", "r²SCAN+rVV10 single point, with a search for lower electronic states, in the DFT code, 2 runs (108 to 186 atoms): 34 to 58 s each on one H200.", "r²SCAN+rVV10 relaxations of forms, paths and saddles in the DFT code, 3 runs (108 to 109 atoms): 223 to 341 s each on 8 vCPUs (AMD EPYC, AMD EPYC 9755).", "rev-vdW-DF2 single point, with a search for lower electronic states, in the DFT code, 4 runs (108 to 109 atoms): 473 to 806 s each on 8 vCPUs (AMD EPYC, AMD EPYC 9755).", "RPBE+D4 single point, with a search for lower electronic states, in the DFT code, 4 runs (108 to 109 atoms): 356 to 728 s each on 8 vCPUs (AMD EPYC, AMD EPYC 9755)."]}